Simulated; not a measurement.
{"material": "I4/mcm Cr₅B₃(112) on P6₃mc ZnS(10-10) [4H polytype]", "family": "metals on semiconductors and insulators", "design": {"substrate": "ZnS P6_3mc", "film": "Cr5B3", "fit": 1}, "method": "One abrupt interface between two stoichiometric slabs in vacuum, at 0 K, with the film strained to the substrate. Indices are on the axes of each space group's standard setting. Each crystal was relaxed beforehand in r²SCAN+rVV10 in VASP. The learned potential PET-MAD ranked its faces and endings, and with D3 chose the arrangement, and but for magnetic metals and some other magnets set the film's thinning and inner displacements and each slab's far face, which DFT holds as they are. r²SCAN+rVV10 in our DFT code (PAW, 480 eV, dipole correction) relaxed up to 6 Å on each side of the interface, and the same atoms of each slab alone, for up to three pairs of endings. The values are those of the pair with the highest work of separation less the cost of its two cuts, which is the potential's less what the bare slabs gain in DFT. Band edges are those of the unstrained bulk crystals in HSE06, plus any spin–orbit shift from r²SCAN in VASP, lined up by the atoms' potentials in each slab's middle, and followed to the interface along any field there.", "check_against_measurements": {"summary": "The barriers were compared with published measurements on 249 pairs, whatever face was measured and with a pair's two barriers related by its measured gap, and were 0.45 eV off for electrons and 0.53 for holes (root mean square), with the largest misses on wide gaps. Their differences between two substrates under one metal beat predicting none, though for electrons only narrowly without the gaps of over 5 eV, but those between two metals on one substrate didn't: they were 0.44 eV off against 0.38, though 70% of those measured at 0.2 eV or more had the right sign. The works were compared with those of 62 pairs, mostly from liquid drops on ceramics or glass and then raised by 28% (the median by which the solid metals' calculated surface energies exceed their liquids' measured surface tensions), and were 0.76 J/m² too high on average, most of all on nitrides, SiC and diamond, and their differences were worse than predicting none (1.04 against 0.54 J/m²). The dipole is unchecked. Where two metals' barriers were calculated to differ by 0.65 eV or more, the measured difference was typically a third of that, so a ranking of metals is the calculation's, and may not hold in real contacts. The 25 electron barriers that were calculated at 0.6 eV or less, with 1.5 eV or more for holes, were 0.5 eV too low on average. About a fifth of the library was added after this comparison: most of its magnets, ordered alloys and semimetals, every crystal of over 24 atoms, and those with Pr, Nd or a noble gas. Eleven electron barriers with those metals, seven of them Cr's, were then 0.77 eV off, or 0.43 without Cr on BN, which was 2.2 eV too low. Three more were stopped unfinished.", "properties": {"electron barrier": {"bar": "missed, with an error in a change of substrate of 0.63 eV, against a bar of 0.40 and 1.31 for predicting no change", "least_change_taken_as_resolved": "0.65 eV"}, "hole barrier": {"bar": "missed, with an error in a change of substrate of 0.80 eV, against a bar of 0.40 and 1.71 for predicting no change", "least_change_taken_as_resolved": "0.8 eV"}}, "failed": {"a barrier's change between two metals on one substrate": "an error of 0.44 eV, against a bar of 0.40 and 0.38 for predicting no change", "work of separation": "an error in a change of 1.04 J/m², against a bar of 0.45 and 0.54 for predicting no change"}}, "known_limit": "Against measurements of liquid metals on crystals with a gap, this method's works of separation did worse than predicting no change. They are those of ideal, clean faces, and can be many times the measured ones, above all on diamond, SiC and nitrides.", "warnings": ["Nothing tests how far the two crystals would react in time, or whether this interface could be grown. Other faces, endings or oxygen contents can give very different values."], "caution": "Some of these results are doubtful; see the notes after them.", "substrate": {"formula": "ZnS", "space_group": "P6_3mc", "lattice_lengths_A": [3.796, 3.796, 12.425], "face": "(10-10)", "cells_in_the_ending": 1, "outer_planes_before_relaxing": "ZnS, Zn₂S₂ at 1.1 Å, ZnS at 2.2 Å", "on_the_relaxed_bare_face": "each element's outermost atom lies at a depth of 0.0 Å for S and 0.7 Å for Zn", "hse06_gap_eV": 3.44, "r2scan_rvv10_gap_without_spin_orbit_coupling_eV": 2.73, "spin_orbit_coupling_included": true, "bare_ionisation_energy_eV": 6.83, "bare_electron_affinity_eV": 3.39}, "film": {"formula": "Cr5B3", "space_group": "I4/mcm", "lattice_lengths_A": [5.404, 5.404, 9.836], "face": "(112)", "cells_in_the_ending": 1, "outer_planes_before_relaxing": "Cr₂, Cr₃ at 0.6 Å, B at 0.8 Å, CrB₄ at 1.5 Å", "on_the_relaxed_bare_face": "each element's outermost atom lies at a depth of 0.0 Å for Cr and 0.4 Å for B", "note": "The lattice lengths are the unstrained crystal's, and the bare levels the strained film's.", "bare_work_function_eV": 3.96}, "fit": "2 cells of Cr₅B₃(112) on 2 of ZnS(10-10), with [1-10] along [1-210], in 94.3 Å² and 224 atoms; the film is strained by −0.2% and −0.7% in the plane and +0.4% along its normal", "values": {"electron_barrier_eV": 1.08, "hole_barrier_eV": 2.37, "work_of_separation_J_per_m2": 2.18, "shortest_distance_across_A": 2.28, "interface_dipole_eV": -0.51}, "standard_errors": {}, "definitions": {"electron_barrier_eV": "The substrate's conduction edge less the Fermi level.", "hole_barrier_eV": "The Fermi level less the substrate's valence edge.", "work_of_separation_J_per_m2": "The energy to part the interface into two relaxed slabs, with the film still strained.", "shortest_distance_across_A": "The shortest distance between an atom of the substrate and one of the film.", "interface_dipole_eV": "How far joining raises the film's levels against the substrate's, from where a common vacuum level puts them."}, "search": ["the learned potential PET-MAD, with D3's dispersion, relaxed 48 placings of 3 pairs of endings, and has a work of separation of 2.21 J/m² for this one", "ZnS ends, before relaxing and in one cell of its face, in ZnS, Zn₂S₂ at 1.1 Å, ZnS at 2.2 Å", "Cr₅B₃ ends, before relaxing and in one cell of its face, in Cr₂, Cr₃ at 0.6 Å, B at 0.8 Å, CrB₄ at 1.5 Å", "this ZnS is the 4H polytype, with four planes of anions to a repeat"], "other_endings": ["in the same DFT with Cr₅B₃ ending in Cr₂B, Cr at 0.4 Å, Cr₂ at 0.8 Å, Cr₃ at 1.3 Å, which ranks 0.25 J/m² behind: electron barrier 1.14 eV, hole barrier 2.30 eV, dipole +0.49 eV and work of separation 1.85 J/m², with a bare work function of 5.03 eV for Cr₅B₃ and B–Zn nearest across (its joined cell's furthest atom, of S, moved 0.82 Å)", "in the same DFT with Cr₅B₃ ending in CrB₄, Cr at 0.3 Å, Cr₂B at 1.0 Å, Cr at 1.3 Å, which ranks 1.00 J/m² behind: electron barrier 1.27 eV, hole barrier 2.17 eV, dipole +0.56 eV and work of separation 1.10 J/m², with a bare work function of 5.22 eV for Cr₅B₃ and B–S nearest across (its joined cell's furthest atom, of Zn, moved 0.73 Å)"], "bonding": "shortest distance across 2.28 Å (B–Zn, the film's atom first); contacts within 1.17 times their covalent radii and 0.7 Å of both atoms' shortest: B–Zn 2.1 per nm² at 2.28 Å, Cr–S 13.8 per nm² at 2.28–2.68 Å, Cr–Zn 19.1 per nm² at 2.45–2.89 Å", "structure": {"cell_A": [[7.592, 0.0, 0.0], [0.0, 12.425, 0.0], [0.0, 0.0, 44.8]], "symbols": "Zn S Zn Zn S S Zn S Zn S Zn Zn S S Zn S Zn S Zn Zn S S Zn S Zn S Zn Zn S S Zn S Zn S Zn Zn S S Zn S Zn S Zn Zn S S Zn S Zn S Zn Zn S S Zn S Zn S Zn Zn S S Zn S Zn S Zn Zn S S Zn S Zn S Zn Zn S S Zn S Zn S Zn Zn S S Zn S Zn S Zn Zn S S Zn S Cr Cr Cr B Cr B B B B Cr B Cr Cr Cr Cr Cr Cr Cr Cr B Cr B B B B Cr B Cr Cr Cr Cr Cr Cr Cr Cr B Cr B B B B Cr B Cr Cr Cr Cr Cr Cr Cr Cr B Cr B B B B Cr B Cr Cr Cr Cr Cr Cr Cr Cr B Cr B B B B Cr B Cr Cr Cr Cr Cr Cr Cr Cr B Cr B B B B Cr B Cr Cr Cr Cr Cr Cr Cr Cr B Cr B B B B Cr B Cr Cr Cr Cr Cr Cr Cr Cr B Cr B B B B Cr B Cr Cr Cr Cr Cr", "substrate_atoms": 96, "positions_from_the_learned_potential_A": [[7.59, 2.66, 7.62], [7.59, 0.62, 6.94], [1.89, 12.23, 8.0], [1.89, 6.01, 8.74], [1.9, 9.95, 8.07], [1.9, 3.84, 8.16], [3.79, 9.54, 9.21], [3.79, 7.03, 9.32], [1.9, 2.98, 10.45], [1.9, 0.69, 10.31], [7.59, 12.41, 11.47], [0.0, 6.2, 11.53], [7.59, 10.08, 11.49], [7.59, 3.87, 11.46], [1.9, 9.32, 12.57], [1.9, 6.99, 12.57], [0.0, 3.11, 13.67], [0.0, 0.78, 13.67], [1.9, 12.42, 14.76], [1.9, 6.21, 14.76], [1.9, 10.1, 14.76], [1.9, 3.89, 14.76], [3.8, 9.32, 15.86], [3.8, 6.99, 15.86], [1.9, 3.11, 16.95], [1.9, 0.78, 16.95], [0.0, 12.42, 18.05], [0.0, 6.21, 18.05], [0.0, 10.1, 18.05], [0.0, 3.89, 18.05], [1.9, 9.32, 19.15], [1.9, 6.99, 19.15], [0.0, 3.11, 20.24], [0.0, 0.78, 20.24], [1.9, 0.04, 21.41], [1.9, 6.19, 21.33], [1.9, 10.11, 21.3], [1.9, 3.89, 21.4], [3.77, 9.33, 22.38], [3.79, 7.0, 22.47], [1.9, 3.06, 23.58], [1.89, 0.8, 23.58], [7.48, 0.79, 24.89], [7.3, 6.34, 24.61], [0.28, 10.38, 24.46], [7.56, 3.43, 24.88], [1.9, 9.32, 25.94], [1.9, 6.4, 25.89], [3.8, 2.66, 7.62], [3.79, 0.62, 6.94], [5.69, 12.23, 8.0], [5.69, 6.01, 8.74], [5.69, 9.95, 8.07], [5.69, 3.84, 8.16], [7.59, 9.54, 9.21], [7.59, 7.03, 9.32], [5.69, 2.98, 10.45], [5.69, 0.69, 10.31], [3.79, 12.41, 11.47], [3.8, 6.2, 11.53], [3.8, 10.08, 11.49], [3.8, 3.87, 11.46], [5.69, 9.32, 12.57], [5.69, 6.99, 12.57], [3.8, 3.11, 13.67], [3.8, 0.78, 13.67], [5.69, 12.42, 14.76], [5.69, 6.21, 14.76], [5.69, 10.1, 14.76], [5.69, 3.89, 14.76], [7.59, 9.32, 15.86], [7.59, 6.99, 15.86], [5.69, 3.11, 16.95], [5.69, 0.78, 16.95], [3.8, 12.42, 18.05], [3.8, 6.21, 18.05], [3.8, 10.1, 18.05], [3.8, 3.89, 18.05], [5.69, 9.32, 19.15], [5.69, 6.99, 19.15], [3.8, 3.11, 20.24], [3.8, 0.78, 20.24], [5.69, 12.39, 21.26], [5.69, 6.24, 21.32], [5.7, 10.07, 21.35], [5.69, 3.93, 21.36], [0.03, 9.33, 22.38], [0.01, 7.0, 22.47], [5.69, 3.09, 23.51], [5.69, 0.78, 23.37], [3.9, 0.78, 24.89], [4.09, 6.34, 24.62], [3.52, 10.39, 24.45], [3.82, 3.43, 24.88], [5.7, 10.5, 25.11], [5.69, 7.99, 25.45], [1.9, 6.45, 37.86], [0.63, 10.3, 37.79], [3.17, 10.31, 37.79], [1.9, 8.64, 37.78], [5.69, 7.16, 36.93], [3.84, 5.92, 37.0], [7.54, 5.92, 37.0], [4.84, 9.11, 37.15], [6.55, 9.11, 37.15], [5.69, 11.02, 36.84], [1.9, 9.6, 36.32], [3.26, 7.94, 36.33], [0.53, 7.94, 36.33], [1.9, 5.6, 35.95], [7.58, 10.25, 35.59], [3.8, 10.25, 35.59], [5.69, 8.75, 35.15], [4.39, 6.33, 34.9], [6.99, 6.33, 34.9], [5.69, 10.85, 34.74], [1.9, 9.46, 34.2], [0.0, 8.3, 34.09], [3.79, 8.3, 34.08], [1.0, 5.18, 34.04], [2.8, 5.18, 34.04], [1.9, 7.13, 33.9], [5.69, 5.73, 33.32], [6.99, 10.25, 33.16], [4.39, 10.25, 33.16], [5.69, 7.84, 32.95], [3.8, 6.34, 32.54], [7.59, 6.34, 32.54], [1.9, 4.84, 32.13], [0.6, 8.65, 31.91], [3.2, 8.65, 31.91], [1.9, 6.96, 31.74], [5.69, 5.56, 31.17], [3.79, 10.6, 31.03], [0.0, 10.6, 31.03], [4.8, 7.51, 31.03], [6.59, 7.51, 31.03], [5.69, 9.44, 30.87], [1.9, 8.04, 30.29], [3.2, 6.35, 30.17], [0.6, 6.35, 30.17], [1.9, 10.14, 29.92], [0.0, 8.65, 29.49], [3.79, 8.65, 29.49], [5.69, 7.13, 29.13], [4.39, 10.99, 28.89], [7.0, 11.0, 28.89], [5.69, 9.31, 28.72], [1.9, 7.85, 28.09], [7.55, 6.74, 28.08], [3.84, 6.74, 28.08], [1.0, 9.84, 27.96], [2.79, 9.83, 27.96], [1.9, 5.54, 28.01], [5.7, 10.43, 27.29], [7.0, 8.72, 27.22], [4.39, 8.72, 27.23], [5.69, 6.19, 26.89], [3.77, 4.93, 26.6], [0.02, 4.93, 26.6], [1.9, 0.24, 37.86], [0.63, 4.09, 37.79], [3.17, 4.09, 37.79], [1.9, 2.43, 37.78], [5.69, 0.95, 36.93], [3.84, 12.13, 37.0], [7.54, 12.13, 37.0], [4.84, 2.9, 37.15], [6.55, 2.9, 37.15], [5.69, 4.81, 36.84], [1.9, 3.39, 36.32], [3.26, 1.72, 36.33], [0.53, 1.73, 36.33], [1.9, 11.81, 35.95], [7.58, 4.03, 35.59], [3.8, 4.03, 35.59], [5.69, 2.53, 35.15], [4.39, 0.12, 34.9], [6.99, 0.12, 34.9], [5.69, 4.64, 34.74], [1.9, 3.24, 34.2], [0.0, 2.09, 34.09], [3.79, 2.09, 34.08], [1.0, 11.39, 34.04], [2.8, 11.39, 34.04], [1.9, 0.92, 33.9], [5.69, 11.94, 33.32], [6.99, 4.04, 33.16], [4.39, 4.04, 33.16], [5.69, 1.63, 32.95], [3.8, 0.13, 32.54], [7.59, 0.13, 32.54], [1.9, 11.05, 32.13], [0.6, 2.43, 31.91], [3.2, 2.44, 31.91], [1.9, 0.75, 31.74], [5.69, 11.78, 31.18], [3.8, 4.39, 31.02], [7.59, 4.39, 31.02], [4.8, 1.3, 31.03], [6.59, 1.3, 31.03], [5.69, 3.23, 30.87], [1.9, 1.85, 30.34], [3.2, 0.14, 30.18], [0.6, 0.14, 30.18], [1.9, 3.96, 29.92], [0.0, 2.44, 29.48], [3.79, 2.44, 29.48], [5.69, 0.95, 29.1], [4.38, 4.74, 28.86], [7.0, 4.74, 28.86], [5.69, 3.06, 28.68], [1.9, 1.67, 28.28], [0.03, 0.56, 28.07], [3.76, 0.56, 28.07], [1.03, 3.58, 27.93], [2.77, 3.57, 27.93], [1.9, 11.76, 28.0], [5.69, 4.12, 27.21], [6.98, 2.47, 27.08], [4.4, 2.47, 27.08], [5.69, 0.13, 26.99], [3.74, 11.27, 26.65], [0.06, 11.27, 26.65]], "relaxed_positions_A": [[7.59, 2.66, 7.62], [7.59, 0.62, 6.94], [1.89, 12.23, 8.0], [1.89, 6.01, 8.74], [1.9, 9.95, 8.07], [1.9, 3.84, 8.16], [3.79, 9.54, 9.21], [3.79, 7.03, 9.32], [1.9, 2.98, 10.45], [1.9, 0.69, 10.31], [7.59, 12.41, 11.47], [0.0, 6.2, 11.53], [7.59, 10.08, 11.49], [7.59, 3.87, 11.46], [1.9, 9.32, 12.57], [1.9, 6.99, 12.57], [0.0, 3.11, 13.67], [0.0, 0.78, 13.67], [1.9, 12.42, 14.76], [1.9, 6.21, 14.76], [1.9, 10.1, 14.76], [1.9, 3.89, 14.76], [3.8, 9.32, 15.86], [3.8, 6.99, 15.86], [1.9, 3.11, 16.95], [1.9, 0.78, 16.95], [0.0, 12.42, 18.05], [0.0, 6.21, 18.05], [0.0, 10.1, 18.05], [0.0, 3.89, 18.05], [1.9, 9.32, 19.15], [1.9, 6.99, 19.15], [0.0, 3.11, 20.24], [0.0, 0.78, 20.24], [1.9, 0.04, 21.44], [1.9, 6.2, 21.35], [1.9, 10.11, 21.29], [1.9, 3.9, 21.38], [3.77, 9.32, 22.4], [3.8, 6.99, 22.46], [1.9, 3.08, 23.55], [1.9, 0.8, 23.62], [7.54, 0.88, 25.04], [7.2, 6.36, 24.62], [0.28, 10.35, 24.44], [7.58, 3.41, 24.88], [1.9, 9.25, 25.89], [1.9, 6.38, 25.87], [3.8, 2.66, 7.62], [3.79, 0.62, 6.94], [5.69, 12.23, 8.0], [5.69, 6.01, 8.74], [5.69, 9.95, 8.07], [5.69, 3.84, 8.16], [7.59, 9.54, 9.21], [7.59, 7.03, 9.32], [5.69, 2.98, 10.45], [5.69, 0.69, 10.31], [3.79, 12.41, 11.47], [3.8, 6.2, 11.53], [3.8, 10.08, 11.49], [3.8, 3.87, 11.46], [5.69, 9.32, 12.57], [5.69, 6.99, 12.57], [3.8, 3.11, 13.67], [3.8, 0.78, 13.67], [5.69, 12.42, 14.76], [5.69, 6.21, 14.76], [5.69, 10.1, 14.76], [5.69, 3.89, 14.76], [7.59, 9.32, 15.86], [7.59, 6.99, 15.86], [5.69, 3.11, 16.95], [5.69, 0.78, 16.95], [3.8, 12.42, 18.05], [3.8, 6.21, 18.05], [3.8, 10.1, 18.05], [3.8, 3.89, 18.05], [5.69, 9.32, 19.15], [5.69, 6.99, 19.15], [3.8, 3.11, 20.24], [3.8, 0.78, 20.24], [5.69, 12.39, 21.25], [5.69, 6.23, 21.33], [5.69, 10.07, 21.33], [5.69, 3.91, 21.37], [0.02, 9.32, 22.4], [-0.0, 6.99, 22.46], [5.69, 3.1, 23.54], [5.69, 0.75, 23.37], [3.84, 0.88, 25.04], [4.18, 6.36, 24.62], [3.52, 10.35, 24.44], [3.81, 3.41, 24.88], [5.69, 11.17, 24.81], [5.69, 8.1, 25.46], [1.9, 6.44, 37.87], [0.63, 10.29, 37.79], [3.17, 10.29, 37.79], [1.9, 8.63, 37.78], [5.69, 7.15, 36.93], [3.84, 5.91, 37.0], [7.54, 5.91, 37.0], [4.84, 9.1, 37.16], [6.55, 9.1, 37.16], [5.69, 11.01, 36.85], [1.9, 9.59, 36.32], [3.26, 7.93, 36.34], [0.53, 7.93, 36.34], [1.9, 5.59, 35.96], [7.58, 10.24, 35.59], [3.8, 10.24, 35.59], [5.69, 8.74, 35.15], [4.4, 6.32, 34.9], [6.99, 6.32, 34.9], [5.69, 10.84, 34.75], [1.9, 9.45, 34.21], [0.0, 8.29, 34.09], [3.79, 8.29, 34.09], [1.0, 5.17, 34.05], [2.8, 5.17, 34.05], [1.9, 7.12, 33.91], [5.69, 5.72, 33.33], [6.99, 10.24, 33.17], [4.39, 10.24, 33.17], [5.69, 7.83, 32.95], [3.8, 6.33, 32.54], [7.59, 6.33, 32.54], [1.9, 4.83, 32.13], [0.6, 8.64, 31.92], [3.2, 8.64, 31.92], [1.9, 6.95, 31.74], [5.69, 5.55, 31.18], [3.79, 10.6, 31.03], [0.01, 10.6, 31.03], [4.8, 7.5, 31.03], [6.59, 7.5, 31.03], [5.69, 9.44, 30.87], [1.9, 8.04, 30.3], [3.21, 6.36, 30.17], [0.59, 6.36, 30.17], [1.9, 10.15, 29.89], [0.01, 8.66, 29.49], [3.78, 8.66, 29.49], [5.69, 7.11, 29.14], [4.38, 10.98, 28.89], [7.01, 10.98, 28.89], [5.69, 9.3, 28.72], [1.9, 7.87, 28.1], [7.56, 6.73, 28.07], [3.83, 6.73, 28.07], [1.01, 9.83, 27.9], [2.79, 9.83, 27.9], [1.9, 5.54, 27.99], [5.69, 10.42, 27.24], [7.0, 8.71, 27.26], [4.39, 8.71, 27.26], [5.69, 6.25, 26.79], [3.8, 4.96, 26.58], [-0.0, 4.95, 26.58], [1.9, 0.23, 37.87], [0.63, 4.08, 37.79], [3.17, 4.08, 37.79], [1.9, 2.42, 37.78], [5.69, 0.94, 36.93], [3.84, 12.12, 37.0], [7.54, 12.12, 37.0], [4.84, 2.88, 37.16], [6.55, 2.88, 37.16], [5.69, 4.8, 36.85], [1.9, 3.38, 36.32], [3.26, 1.71, 36.34], [0.53, 1.71, 36.34], [1.9, 11.8, 35.96], [7.58, 4.02, 35.59], [3.8, 4.02, 35.59], [5.69, 2.52, 35.15], [4.4, 0.11, 34.9], [6.99, 0.11, 34.9], [5.69, 4.63, 34.75], [1.9, 3.23, 34.21], [0.0, 2.08, 34.09], [3.79, 2.08, 34.09], [1.0, 11.38, 34.05], [2.8, 11.38, 34.05], [1.9, 0.9, 33.91], [5.69, 11.93, 33.33], [6.99, 4.03, 33.17], [4.39, 4.03, 33.17], [5.69, 1.62, 32.95], [3.8, 0.12, 32.54], [7.59, 0.12, 32.54], [1.9, 11.04, 32.13], [0.6, 2.42, 31.92], [3.2, 2.42, 31.92], [1.9, 0.74, 31.74], [5.69, 11.78, 31.17], [3.79, 4.39, 31.02], [7.6, 4.39, 31.02], [4.8, 1.3, 31.03], [6.59, 1.3, 31.03], [5.69, 3.23, 30.86], [1.9, 1.84, 30.34], [3.21, 0.15, 30.17], [0.58, 0.15, 30.17], [1.9, 3.95, 29.9], [0.01, 2.46, 29.48], [3.79, 2.46, 29.48], [5.69, 0.96, 29.11], [4.38, 4.75, 28.86], [7.01, 4.75, 28.86], [5.69, 3.07, 28.66], [1.9, 1.68, 28.26], [0.04, 0.54, 28.03], [3.75, 0.54, 28.03], [1.04, 3.59, 27.9], [2.76, 3.59, 27.9], [1.9, 11.76, 27.99], [5.69, 4.13, 27.19], [7.03, 2.53, 27.13], [4.36, 2.53, 27.13], [5.69, 0.1, 26.98], [3.78, 11.23, 26.6], [0.02, 11.23, 26.6]], "largest_force_eV_per_A": 0.045}, "notes_on_the_results": {"warnings": ["The joined cell has rearranged, moving an atom of Zn in ZnS by 2.1 Å, and another search could end elsewhere."]}, "run_times": ["structure search with the learned potential PET-MAD and D3 (224 atoms): 897 s on 16 vCPUs (AMD EPYC).", "r²SCAN+rVV10 potentials and edges of a bulk crystal in our DFT code (8 atoms): 7 s on 16 vCPUs (AMD EPYC).", "HSE06 band edges of a bulk crystal in our DFT code (8 atoms): 20 s on 16 vCPUs (Intel Xeon).", "r²SCAN+rVV10 relaxation of a slab in our DFT code, 7 runs (96 to 224 atoms): 59 to 1,638 s each on 16 vCPUs (AMD EPYC, Intel Xeon).", "r²SCAN+rVV10 single point of a slab in our DFT code, 3 runs (224 atoms): 386 to 818 s each on 60 vCPUs (AMD EPYC, Intel Xeon).", "r²SCAN+rVV10 single point of a slab in our DFT code, 4 runs (96 to 128 atoms): 65 to 198 s each on 16 vCPUs (AMD EPYC)."]}